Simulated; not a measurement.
{"material": "P-3m1 Er₂O₂Se(0001) on Fm-3m CaF₂(111)", "family": "junctions of semiconductors and insulators", "design": {"substrate": "CaF2", "film": "Er2O2Se", "fit": 1}, "method": "One abrupt interface between two stoichiometric slabs in vacuum, at 0 K, with the film strained to the substrate. Indices are on the axes of each space group's standard setting. Each crystal was relaxed beforehand in r²SCAN+rVV10 in VASP. The learned potential PET-MAD ranked its faces and endings, and with D3 chose the arrangement, and but for magnetic metals and some other magnets set the film's thinning and inner displacements and each slab's far face, which DFT holds as they are. r²SCAN+rVV10 in our DFT code (PAW, 480 eV, dipole correction) relaxed up to 6 Å on each side of the interface, and the same atoms of each slab alone, for up to three pairs of endings. The values are those of the pair with the highest work of separation less the cost of its two cuts, which is the potential's less what the bare slabs gain in DFT. Band edges are those of the unstrained bulk crystals in HSE06, plus any spin–orbit shift from r²SCAN in VASP, lined up by the atoms' potentials in each slab's middle, and followed to the interface along any field there.", "check_against_measurements": {"summary": "The valence offsets were compared with published measurements on 103 pairs, whatever face was measured, and the conduction offsets on 40, many of them derived from measured gaps. They were 0.91 and 0.93 eV off (root mean square). Half of the valence offsets were within 0.38 eV, but 19 missed by over 1 eV, and the worst by 3.9 eV. Sorted afterwards, those with a face that is said to be made neutral by a partly filled plane, or with a warning of a field, did no better than predicting no change, and those with a gap of over 6 eV were about 1.2 eV off. The work and the dipole are unchecked. About a fifth of the library was added after this comparison: most of its magnets, ordered alloys and semimetals, every crystal of over 24 atoms, and those with Pr, Nd or a noble gas.", "properties": {"valence offset": {"bar": "missed, with a mean error in a change of 0.92 eV, against a bar of 0.35 and 1.76 for predicting no change", "least_change_taken_as_resolved": "0.95 eV"}, "conduction offset": {"bar": "missed, with a mean error in a change of 0.70 eV, against a bar of 0.35 and 1.42 for predicting no change", "least_change_taken_as_resolved": "0.95 eV"}}}, "known_limit": "Where our DFT code holds a lanthanide's 4f shell in the core, it uses pslibrary's PAW files with an added f projector. That projector was set by agreement with VASP, so a repeat in VASP isn't wholly independent. Our DFT code often warns that a k-mesh, which is shifted off Γ, lacks the crystal's symmetry. For 107 bulk crystals with that warning, the HSE06 gaps were within 0.1 eV of VASP's. Its effect on the slabs is untested.", "warnings": ["The 4f electrons of Er are held in the core, as for a trivalent atom, by pslibrary's PAW files with an added f projector that was set by agreement with VASP.", "Nothing tests how far the two crystals would react in time, or whether this interface could be grown. Other faces, endings or oxygen contents can give very different values."], "substrate": {"formula": "CaF2", "space_group": "Fm-3m", "lattice_lengths_A": [5.427, 5.427, 5.427], "face": "(111)", "cells_in_the_ending": 1, "outer_planes_before_relaxing": "F, Ca at 0.8 Å, F at 1.6 Å", "on_the_relaxed_bare_face": "each element's outermost atom lies at a depth of 0.0 Å for F and 0.8 Å for Ca", "hse06_gap_eV": 9.49, "r2scan_rvv10_gap_without_spin_orbit_coupling_eV": 7.94, "spin_orbit_coupling_included": false, "bare_ionisation_energy_eV": 9.65, "bare_electron_affinity_eV": 0.16}, "film": {"formula": "Er2O2Se", "space_group": "P-3m1", "lattice_lengths_A": [3.767, 3.767, 6.712], "face": "(0001)", "cells_in_the_ending": 1, "outer_planes_before_relaxing": "O, Er at 0.6 Å, Se at 2.5 Å", "on_the_relaxed_bare_face": "each element's outermost atom lies at a depth of 0.0 Å for O, 0.5 Å for Er and 2.5 Å for Se", "note": "The lattice lengths are the unstrained crystal's, and the bare levels the strained film's.", "hse06_gap_eV": 2.97, "r2scan_rvv10_gap_without_spin_orbit_coupling_eV": 2.5, "spin_orbit_coupling_included": true, "bare_ionisation_energy_eV": 4.82, "bare_electron_affinity_eV": 1.84}, "fit": "1 cell of Er₂O₂Se(0001) on 1 of CaF₂(111), with [2-1-10] along [10-1], in 12.8 Å² and 33 atoms; the film is strained by +1.9% and +1.9% in the plane and −1.3% along its normal", "values": {"valence_offset_eV": 5.03, "conduction_offset_eV": -1.49, "work_of_separation_J_per_m2": 1.8, "shortest_distance_across_A": 2.23, "interface_dipole_eV": 0.19, "alignment": "straddling (type I), with the lower conduction edge in Er₂O₂Se and the higher valence edge in Er₂O₂Se"}, "standard_errors": {}, "definitions": {"valence_offset_eV": "The film's valence edge less the substrate's.", "conduction_offset_eV": "The film's conduction edge less the substrate's.", "work_of_separation_J_per_m2": "The energy to part the interface into two relaxed slabs, with the film still strained.", "shortest_distance_across_A": "The shortest distance between an atom of the substrate and one of the film.", "interface_dipole_eV": "How far joining raises the film's levels against the substrate's, from where a common vacuum level puts them."}, "search": ["the learned potential PET-MAD, with D3's dispersion, relaxed 32 placings, and has a work of separation of 1.74 J/m² for this one", "CaF₂ ends, before relaxing and in one cell of its face, in F, Ca at 0.8 Å, F at 1.6 Å", "Er₂O₂Se ends, before relaxing and in one cell of its face, in O, Er at 0.6 Å, Se at 2.5 Å", "the potential has no spin, and was given Y in place of Er"], "other_endings": [], "bonding": "shortest distance across 2.23 Å (Er–F, the film's atom first); contacts within 1.17 times their covalent radii and 0.7 Å of both atoms' shortest: Er–F 7.8 per nm² at 2.23 Å, O–Ca 7.8 per nm² at 2.40 Å", "structure": {"cell_A": [[3.837, 0.0, 0.0], [-1.919, 3.323, 0.0], [0.0, 0.0, 51.2]], "symbols": "F Ca F F Ca F F Ca F F Ca F F Ca F F Ca F O Er Se Er O O Er Se Er O O Er Se Er O", "substrate_atoms": 18, "positions_from_the_learned_potential_A": [[0.0, 0.0, 6.88], [1.92, 1.11, 7.69], [0.0, 2.22, 8.48], [1.92, 1.11, 10.02], [-0.0, 2.21, 10.8], [1.92, 3.32, 11.59], [0.0, 2.22, 13.16], [0.0, 0.0, 13.95], [1.92, 1.11, 14.73], [0.0, 0.0, 16.3], [1.92, 1.11, 17.08], [0.0, 2.22, 17.86], [1.92, 1.11, 19.46], [-0.0, 2.22, 20.2], [3.83, 0.0, 21.02], [-0.01, 2.22, 22.6], [1.91, 3.32, 23.34], [1.91, 1.11, 24.11], [1.9, 1.11, 44.32], [1.9, 3.32, 43.76], [-0.02, 2.22, 41.78], [1.89, 1.11, 39.79], [1.9, 3.32, 39.22], [1.9, 1.11, 37.54], [1.9, 3.32, 37.0], [-0.02, 2.21, 35.07], [1.9, 1.11, 33.13], [1.9, 3.32, 32.6], [1.9, 1.11, 30.92], [1.9, 3.32, 30.33], [-0.02, 2.22, 28.37], [1.91, 1.11, 26.37], [1.91, 3.32, 25.82]], "relaxed_positions_A": [[0.0, 0.0, 6.88], [1.92, 1.11, 7.69], [0.0, 2.22, 8.48], [1.92, 1.11, 10.02], [-0.0, 2.21, 10.8], [1.92, 3.32, 11.59], [0.0, 2.22, 13.16], [0.0, 0.0, 13.95], [1.92, 1.11, 14.73], [0.0, 0.0, 16.3], [1.92, 1.11, 17.08], [0.0, 2.22, 17.86], [1.92, 1.11, 19.43], [-0.0, 2.22, 20.21], [3.84, 0.0, 20.99], [-0.0, 2.22, 22.57], [1.91, 3.32, 23.35], [1.91, 1.11, 24.08], [1.91, 1.11, 44.12], [1.91, 3.32, 43.56], [-0.01, 2.22, 41.57], [1.91, 1.11, 39.59], [1.91, 3.32, 39.02], [1.91, 1.11, 37.34], [1.91, 3.32, 36.8], [-0.01, 2.22, 34.86], [1.91, 1.11, 32.93], [1.91, 3.32, 32.39], [1.91, 1.11, 30.71], [1.91, 3.32, 30.18], [-0.01, 2.22, 28.24], [1.91, 1.11, 26.31], [1.91, 3.32, 25.74]], "largest_force_eV_per_A": 0.014}, "run_times": ["structure search with the learned potential PET-MAD and D3 (33 atoms): 81 s on 16 vCPUs (AMD EPYC).", "r²SCAN+rVV10 potentials and edges of a bulk crystal in our DFT code, 2 runs (3 to 5 atoms): 4 to 9 s each on 16 vCPUs (AMD EPYC, Intel Xeon).", "HSE06 band edges of a bulk crystal in our DFT code (3 atoms): 5 s on 16 vCPUs (Intel Xeon).", "HSE06 band edges of a bulk crystal in our DFT code (5 atoms): 28 s on 16 vCPUs (AMD EPYC).", "r²SCAN+rVV10 relaxation of a slab in our DFT code, 3 runs (15 to 33 atoms): 20 to 91 s each on 16 vCPUs (AMD EPYC, Intel Xeon).", "r²SCAN+rVV10 single point of a slab in our DFT code, 3 runs (15 to 33 atoms): 8 to 28 s each on 16 vCPUs (AMD EPYC, Intel Xeon)."]}